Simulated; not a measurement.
{"formula": "Fr2HgI4", "space_group": "P2_1/m", "property": "relaxed structure and formation energy", "method": {"name": "r²SCAN+rVV10", "program": "dft", "known_error": "On compounds with a large volume per atom in our tests, it missed measured formation enthalpies by 0.06 eV per atom and volumes by 1.7% on average."}, "notes": ["The values with spin–orbit coupling rest on a further run, with no atom moved. All the others leave it out.", "The hull is built from a list of measured and predicted phases of these elements, in the same method. Most of those were relaxed by a learned potential and then loosely by DFT, which in a few left the potential's cell as it was.", "A label such as Fr1 counts that element's sites, in the structure's order.", "Nearly all the compounds of Fr from which the hull is built are copies of like elements' compounds, so a missing competing phase is likelier than usual.", "Francium has no stable isotope, so this crystal is radioactive.", "The gap of a halide in r²SCAN+rVV10 is typically 25 to 35% too narrow, by our tests.", "With spin–orbit coupling a gap in r²SCAN+rVV10 is usually too narrow, so it needn't be nearer the real one than the gap without."], "structure": {"cell": {"a": 7.781, "b": 8.319, "c": 11.197, "beta": 110.62}, "sites": [["Fr", "2e", 0.1952, 0.25, 0.0334], ["Fr", "2e", 0.3126, 0.25, 0.5976], ["Hg", "2e", 0.824, 0.25, 0.2272], ["I", "2e", 0.5829, 0.25, 0.3609], ["I", "2e", 0.6488, 0.25, 0.9556], ["I", "4f", 0.0586, 0.5174, 0.2906]], "relaxed_in": "r²SCAN+rVV10", "before_relaxation": {"source": "a guess, made by putting other elements into another crystal's structure, with its cell estimated from like compounds, by learned potentials and a fit to DFT's volumes", "space_group": "P2_1/m", "cell": {"a": 8.144, "b": 8.56, "c": 11.16, "beta": 109.89}, "sites": [["Fr", "2e", 0.2018, 0.25, 0.0433], ["Fr", "2e", 0.2864, 0.25, 0.5821], ["Hg", "2e", 0.7989, 0.25, 0.2154], ["I", "2e", 0.5812, 0.25, 0.3667], ["I", "2e", 0.6296, 0.25, 0.9434], ["I", "4f", 0.0322, 0.5119, 0.278]]}}, "values": {"formation_energy_eV_per_atom": -1.168, "energy_above_hull_meV_per_atom": 0, "band_gap_eV": 2.2, "gap_is_direct": true, "least_direct_gap_eV": 2.2, "density_g_per_cm3": 5.65, "volume_Å3_per_atom": 48.46, "magnetic_order": "none", "formation_energy_with_spin_orbit_eV_per_atom": -1.163, "band_gap_with_spin_orbit_eV": 2.0, "least_direct_gap_with_spin_orbit_eV": 2.0, "dimensions_of_bonding": 3, "is_polar": false, "nearest_neighbours_Å": {"Hg–I": 2.78, "Fr–I": 3.84}, "neighbours": {"Fr1": "9 I at 3.84 to 4.32 Å and 1 Hg at 4.18 Å", "Fr2": "8 I at 3.92 to 4.23 Å [2 more I at 4.99 Å]", "Hg": "4 I (1 at 2.78, 2 at 2.81 and 1 at 2.86 Å) [HgI₄ tetrahedron, angles 105 to 114°]", "I1": "1 Hg at 2.78 Å and 4 Fr (1 at 3.84, 1 at 3.92 and 2 at 4.23 Å)", "I2": "1 Hg at 2.86 Å and 5 Fr at 3.92 to 4.32 Å", "I3": "1 Hg at 2.81 Å and 4 Fr at 3.97 to 4.06 Å"}, "lowest_mixture_of_other_formulas": [{"formula": "Fr3HgI5", "space_group": "Pbca", "share_of_atoms": 0.735, "formation_energy_eV_per_atom": -1.296, "structure_is_by_analogy": true}, {"formula": "Fr2Hg3I8", "space_group": "Cm", "share_of_atoms": 0.265, "formation_energy_eV_per_atom": -0.784, "structure_is_by_analogy": true}], "energy_above_that_mixture_meV_per_atom": -8}, "notes_on_the_results": {"notes": ["DFT reaches this structure both by itself and after a learned potential has taken the relaxation's first steps. No distortion of lower symmetry was looked for, except any that an order of spins or orbitals brings, so the crystal may be unstable against one.", "The formation energy is relative to bcc Fr (a calculated form, as the solid has never been made), solid Hg and solid I₂.", "Another structure of this formula, one built by analogy in space group P2_1/c, lies 7 meV per atom above the crystal.", "No moments survive from a start with parallel spins.", "The band gap is direct, at Γ."]}, "run_times": {"relaxation_and_ground_state": ["The learned potential PET-MAD, first guess at the structure, which DFT may not use (14 atoms): 16 s on 4 vCPUs (AMD EPYC).", "r²SCAN+rVV10 single point, 2 runs (14 atoms, 18 k-points, spin-polarised): 50 to 56 s each on 16 vCPUs (Intel Xeon).", "r²SCAN+rVV10 single point (14 atoms, 12 k-points): 59 s on 4 vCPUs (Intel Xeon).", "r²SCAN+rVV10 relaxation, 4 runs (14 atoms): from 39 s (18 k-points, 2 steps) to 4.5 min (18 k-points, 17 steps) on 16 vCPUs (Intel Xeon), summing to 8.4 min.", "r²SCAN+rVV10 single point with band energies (14 atoms, 18 k-points, bands at 46 k-points): 57 s on 16 vCPUs (Intel Xeon).", "r²SCAN+rVV10 single point with band energies (14 atoms, 18 k-points, bands at 5 k-points): 1.9 min on 4 vCPUs (Intel Xeon).", "r²SCAN+rVV10+SOC single point with band energies, 2 runs (14 atoms, 12 k-points): 3.4 min (bands at 11 k-points) and 39 min (with a search for the band edges over many further k-points) on 16 vCPUs (Intel Xeon).", "Together these used 14 vCPU-hours."]}}